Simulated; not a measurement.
{"series": "Adsorption of SiMe3Cl on H-ended (100) faces", "what_changes": "the semiconductor", "about": "These values are gathered from the members' own records, and the series may have further members that aren't given here. A pair of members is compared in the methods that have both. The methods disagree on it if two put it in opposite orders, each by more than any stated margin, and it's otherwise too close to tell if one is within that margin. Signs are counted likewise. A percentage is null where the mean size is within the margin. Agreement between methods doesn't show that they're right.", "quantities": [{"quantity": "adsorption energy, in eV", "methods_and_checks": ["Plane-wave PAW DFT, with one adsorbate in a periodic slab's cell. A learned potential proposed the poses, r²SCAN+rVV10 relaxed the best, and the other functionals took its lowest structure, which they relaxed again on metals and left as it was elsewhere, so another form may be lower in them. Each value is for the lowest structure found in which the adsorbate stays whole, counted from the clean slab and the free adsorbate, and is negative for binding. A member that reacted in every start, or in effect in its lowest structure, is missing. Reactions weren't searched for and no barrier was calculated, so a member with no remark on a lower product may be only metastable too. Members can also differ in their cell, as each one's coverage shows, and unlike surfaces in their slab's thickness and in how fully they're ended."], "members": [{"member": "diamond(100)-(2×1), with one H on each dimer atom", "note": "1.0 per nm²; no bond to the surface; its class is unchecked against measurements", "r²SCAN+rVV10": -0.36, "rev-vdW-DF2": -0.32, "RPBE-D3": -0.36, "HSE06-D3": -0.4, "ωB97M-V": -0.43}, {"member": "Si(100)-(2×1), with one H on each dimer atom", "note": "0.8 per nm²; no bond to the surface; its class is unchecked against measurements", "r²SCAN+rVV10": -0.3, "rev-vdW-DF2": -0.31, "RPBE-D3": -0.3, "HSE06-D3": -0.41, "ωB97M-V": -0.38}, {"member": "Si₀.₅Ge₀.₅(100)-(2×1), with one H on each dimer atom", "note": "0.8 per nm²; no bond to the surface; its class is unchecked against measurements", "r²SCAN+rVV10": -0.33, "rev-vdW-DF2": -0.32, "RPBE-D3": -0.34, "HSE06-D3": -0.45, "ωB97M-V": -0.41}, {"member": "Ge(100)-(2×1), with one H on each dimer atom", "note": "0.8 per nm²; no bond to the surface; its class is unchecked against measurements", "r²SCAN+rVV10": -0.33, "rev-vdW-DF2": -0.3, "RPBE-D3": -0.32, "HSE06-D3": -0.47, "ωB97M-V": -0.44}, {"member": "GaAs(100)-(2×2), ending in As dimers with one H each", "note": "0.8 per nm²; no bond to the surface; its class is unchecked against measurements", "r²SCAN+rVV10": -0.44, "rev-vdW-DF2": -0.4, "RPBE-D3": -0.45, "HSE06-D3": -0.63, "ωB97M-V": -0.56}, {"member": "InP(100)-(2×2), ending in P dimers with one H each", "note": "0.7 per nm²; no bond to the surface; its class is unchecked against measurements", "r²SCAN+rVV10": -0.55, "rev-vdW-DF2": -0.5, "RPBE-D3": -0.52, "HSE06-D3": -0.71, "ωB97M-V": -0.66}], "agreement": {"margin": 0.05, "all methods": {"on_each_member's_sign": {"agree": 6, "disagree": 0}, "on_each_pair's_order": {"agree": 9, "disagree": 0, "too_close_to_tell": 6}}, "rev-vdW-DF2 against r²SCAN+rVV10": {"on_each_member's_sign": {"agree": 6, "disagree": 0}, "on_each_pair's_order": {"agree": 9, "disagree": 0, "too_close_to_tell": 6}, "mean_difference": 0.0267, "mean_absolute_difference_as_percent_of_the_mean_size": 7.8, "mean_absolute_difference_in_changes_between_members_as_percent_of_their_mean_size": 24.8}, "RPBE-D3 against r²SCAN+rVV10": {"on_each_member's_sign": {"agree": 6, "disagree": 0}, "on_each_pair's_order": {"agree": 10, "disagree": 0, "too_close_to_tell": 5}, "mean_difference": 0.00333, "mean_absolute_difference_as_percent_of_the_mean_size": 2.6, "mean_absolute_difference_in_changes_between_members_as_percent_of_their_mean_size": 16.1}, "HSE06-D3 against r²SCAN+rVV10": {"on_each_member's_sign": {"agree": 6, "disagree": 0}, "on_each_pair's_order": {"agree": 9, "disagree": 0, "too_close_to_tell": 6}, "mean_difference": -0.127, "mean_absolute_difference_as_percent_of_the_mean_size": 32.9, "mean_absolute_difference_in_changes_between_members_as_percent_of_their_mean_size": 57.1}, "ωB97M-V against r²SCAN+rVV10": {"on_each_member's_sign": {"agree": 6, "disagree": 0}, "on_each_pair's_order": {"agree": 9, "disagree": 0, "too_close_to_tell": 6}, "mean_difference": -0.095, "mean_absolute_difference_as_percent_of_the_mean_size": 24.7, "mean_absolute_difference_in_changes_between_members_as_percent_of_their_mean_size": 23.0}}}]}